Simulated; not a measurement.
{"material": "Pm-3m HfRu(110) on Pnma YScO₃(100)", "family": "metals on semiconductors and insulators", "design": {"substrate": "YScO3", "film": "HfRu", "fit": 1}, "method": "One abrupt interface between two stoichiometric slabs in vacuum, at 0 K, with the film strained to the substrate. Each crystal was relaxed beforehand in r²SCAN+rVV10 in VASP. The learned potential PET-MAD ranked its faces and endings, and with D3 chose the arrangement, and but for a ferromagnet set the film's thinning and inner displacements and each slab's far face, which DFT holds as they are. r²SCAN+rVV10 in our DFT code (PAW, 480 eV, dipole correction) relaxed up to 6 Å on each side of the interface, and the same atoms of each slab alone, for up to three pairs of endings. The values are those of the pair with the highest work of separation less what its two cuts cost in the potential. Band edges are those of the unstrained bulk crystals in HSE06, plus any spin–orbit shift from r²SCAN in VASP, lined up by the atoms' potentials in each slab's middle, and followed to the interface along any field there.", "check_against_measurements": {"summary": "The barriers were compared with published measurements on 249 pairs, whatever face was measured and with a pair's two barriers related by its measured gap, and were 0.45 eV off for electrons and 0.53 for holes (root mean square), with the largest misses on wide gaps. Their differences between two substrates under one metal beat predicting none, though for electrons only narrowly without the gaps of over 5 eV, but those between two metals on one substrate didn't: they were 0.44 eV off against 0.38, though 70% of those measured at 0.2 eV or more had the right sign. The works were compared with those of 62 pairs, mostly from liquid drops on ceramics or glass and then raised by 28% (the median by which the solid metals' calculated surface energies exceed their liquids' measured surface tensions), and were 0.76 J/m² too high on average, most of all on nitrides, SiC and diamond, and their differences were worse than predicting none (1.04 against 0.54 J/m²). The dipole is unchecked. Where two metals' barriers were calculated to differ by 0.65 eV or more, the measured difference was typically a third of that, so a ranking of metals is the calculation's, and may not hold in real contacts. The 25 electron barriers that were calculated at 0.6 eV or less, with 1.5 eV or more for holes, were 0.5 eV too low on average. About a fifth of the library was added after this comparison: most of its magnets, ordered alloys and semimetals, every crystal of over 24 atoms, and those with Pr, Nd or a noble gas. Eleven electron barriers with those metals, seven of them Cr's, were then 0.77 eV off, or 0.43 without Cr on BN, which was 2.2 eV too low. Three more were stopped unfinished.", "properties": {"electron barrier": {"bar": "missed, with an error in a change of substrate of 0.63 eV, against a bar of 0.40 and 1.31 for predicting no change", "least_change_taken_as_resolved": "0.65 eV"}, "hole barrier": {"bar": "missed, with an error in a change of substrate of 0.80 eV, against a bar of 0.40 and 1.71 for predicting no change", "least_change_taken_as_resolved": "0.8 eV"}}, "failed": {"a barrier's change between two metals on one substrate": "an error of 0.44 eV, against a bar of 0.40 and 0.38 for predicting no change", "work of separation": "an error in a change of 1.04 J/m², against a bar of 0.45 and 0.54 for predicting no change"}}, "known_limit": "Against measurements of liquid metals on crystals with a gap, this method's works of separation did worse than predicting no change. They are those of ideal, clean faces, and can be many times the measured ones, above all on diamond, SiC and nitrides.", "warnings": ["Nothing tests whether the two crystals would react, or whether this interface could be grown. Other faces, endings or oxygen contents can give very different values."], "substrate": {"formula": "YScO3", "space_group": "Pnma", "lattice_lengths_A": [5.715, 7.888, 5.417], "face": "(100)", "cells_in_the_ending": 1, "outer_planes_before_relaxing": "O₂, YO at 0.8 Å, Sc₂ at 1.1 Å, YO at 1.4 Å", "hse06_gap_eV": 6.3, "spin_orbit_coupling_included": true, "bare_ionisation_energy_eV": 7.09, "bare_electron_affinity_eV": 0.79}, "film": {"formula": "HfRu", "space_group": "Pm-3m", "lattice_lengths_A": [3.219, 3.219, 3.219], "face": "(110)", "cells_in_the_ending": 1, "outer_planes_before_relaxing": "HfRu, HfRu at 2.3 Å", "bare_work_function_eV": 4.54}, "fit": "3 cells of HfRu(110) on 1 of YScO₃(100), with [1-11] along [001], in 42.7 Å² and 106 atoms; the film is strained by +0.0% and −2.9% in the plane and +1.3% along its normal", "values": {"electron_barrier_eV": 2.16, "hole_barrier_eV": 4.14, "work_of_separation_J_per_m2": 2.29, "shortest_distance_across_A": 2.07, "interface_dipole_eV": 1.59}, "standard_errors": {}, "definitions": {"electron_barrier_eV": "The substrate's conduction edge less the Fermi level.", "hole_barrier_eV": "The Fermi level less the substrate's valence edge.", "work_of_separation_J_per_m2": "The energy to part the interface into two relaxed slabs, with the film still strained.", "shortest_distance_across_A": "The shortest distance between an atom of the substrate and one of the film.", "interface_dipole_eV": "How far joining raises the film's levels against the substrate's, from where a common vacuum level puts them."}, "search": ["the learned potential PET-MAD, with D3's dispersion, relaxed 32 placings, and has a work of separation of 2.53 J/m² for this one", "YScO₃ ends, before relaxing and in one cell of its face, in O₂, YO at 0.8 Å, Sc₂ at 1.1 Å, YO at 1.4 Å", "HfRu ends, before relaxing and in one cell of its face, in HfRu, HfRu at 2.3 Å"], "other_endings": [], "bonding": "shortest distance across 2.07 Å (Hf–O, the film's atom first); contacts within 1.17 times their covalent radii and 0.7 Å of both atoms' shortest: Hf–O 7.0 per nm² at 2.07–2.23 Å, Ru–O 2.3 per nm² at 2.21 Å, Ru–Sc 4.7 per nm² at 2.84–3.60 Å, Ru–Y 2.3 per nm² at 3.10 Å", "structure": {"cell_A": [[5.417, 0.0, 0.0], [0.0, 7.888, 0.0], [0.0, 0.0, 46.08]], "symbols": "O O Y O Sc Sc O Y O O O O Y O Sc Sc O Y O O O O Y O Sc Sc O Y O O O O Y O Sc Sc O Y O O O O Y O Sc Sc O Y O O O O Y O Sc Sc O Y O O O O Y O Sc Sc O Y O O Hf Ru Hf Ru Hf Ru Hf Ru Hf Ru Hf Ru Hf Ru Hf Ru Hf Ru Hf Ru Hf Ru Hf Ru Hf Ru Hf Ru Hf Ru Hf Ru Hf Ru Hf Ru", "substrate_atoms": 70, "positions_from_the_learned_potential_A": [[3.43, 3.81, 6.87], [3.43, 0.14, 6.87], [2.8, 5.92, 7.54], [0.57, 1.97, 7.32], [5.25, 0.12, 7.73], [5.25, 3.83, 7.73], [4.91, 5.92, 7.88], [2.65, 1.98, 7.88], [1.57, 4.49, 8.83], [1.57, 7.35, 8.83], [4.4, 3.44, 9.47], [4.4, 0.51, 9.47], [0.15, 5.92, 10.14], [1.99, 1.97, 10.15], [2.67, 0.02, 10.51], [2.67, 3.92, 10.51], [3.39, 5.92, 10.76], [5.3, 1.97, 10.9], [1.04, 4.48, 11.66], [1.05, 7.35, 11.66], [3.73, 3.41, 12.27], [3.73, 0.53, 12.27], [2.61, 5.92, 13.01], [0.7, 1.97, 13.04], [0.0, 0.0, 13.37], [0.0, 3.94, 13.37], [4.71, 5.92, 13.7], [2.81, 1.97, 13.73], [1.68, 4.48, 14.47], [1.68, 7.36, 14.47], [4.39, 3.41, 15.12], [4.39, 0.53, 15.12], [0.1, 5.92, 15.86], [2.01, 1.97, 15.9], [2.71, 0.0, 16.23], [2.71, 3.94, 16.23], [3.41, 5.92, 16.55], [5.31, 1.97, 16.59], [1.03, 4.48, 17.33], [1.03, 7.36, 17.33], [3.73, 3.41, 17.98], [3.73, 0.53, 17.98], [2.61, 5.92, 18.72], [0.7, 1.97, 18.76], [0.0, 0.0, 19.08], [0.0, 3.94, 19.08], [4.71, 5.92, 19.41], [2.81, 1.97, 19.45], [1.68, 4.48, 20.19], [1.68, 7.36, 20.19], [4.39, 3.46, 20.83], [4.38, 0.55, 20.84], [0.1, 5.86, 21.57], [2.05, 1.97, 21.69], [2.71, 7.84, 21.87], [2.73, 3.97, 21.95], [3.42, 5.9, 22.31], [5.32, 2.04, 22.24], [1.06, 4.49, 23.09], [1.03, 7.31, 23.05], [3.92, 3.35, 23.6], [3.65, 0.36, 23.67], [2.54, 5.98, 24.46], [0.57, 1.91, 24.45], [5.33, 7.84, 24.68], [0.05, 3.89, 24.96], [4.67, 5.93, 25.24], [2.71, 1.95, 24.82], [2.11, 4.06, 25.48], [1.47, 7.53, 25.93], [2.75, 7.7, 39.21], [1.85, 2.43, 38.96], [0.95, 1.12, 36.87], [3.66, 1.12, 36.82], [2.75, 7.69, 34.51], [1.85, 2.43, 34.51], [0.95, 1.12, 32.19], [3.66, 1.12, 32.22], [2.8, 7.69, 29.85], [1.84, 2.42, 29.92], [0.96, 1.08, 27.54], [3.69, 1.14, 27.65], [4.56, 2.44, 39.21], [3.66, 5.06, 38.96], [2.75, 3.75, 36.87], [0.04, 3.75, 36.82], [4.56, 2.43, 34.51], [3.65, 5.06, 34.51], [2.75, 3.75, 32.2], [0.03, 3.75, 32.22], [4.53, 2.43, 29.85], [3.64, 5.07, 29.92], [2.63, 3.8, 27.46], [5.38, 3.69, 27.8], [0.95, 5.07, 39.21], [0.05, 7.69, 38.96], [4.56, 6.38, 36.87], [1.85, 6.38, 36.82], [0.94, 5.06, 34.51], [0.04, 7.69, 34.51], [4.55, 6.38, 32.2], [1.85, 6.38, 32.22], [0.94, 5.07, 29.89], [0.07, 7.69, 29.88], [4.61, 6.27, 27.36], [1.99, 6.41, 27.74]], "relaxed_positions_A": [[3.43, 3.81, 6.87], [3.43, 0.14, 6.87], [2.8, 5.92, 7.54], [0.57, 1.97, 7.32], [5.25, 0.12, 7.73], [5.25, 3.83, 7.73], [4.91, 5.92, 7.88], [2.65, 1.98, 7.88], [1.57, 4.49, 8.83], [1.57, 7.35, 8.83], [4.4, 3.44, 9.47], [4.4, 0.51, 9.47], [0.15, 5.92, 10.14], [1.99, 1.97, 10.15], [2.67, 0.02, 10.51], [2.67, 3.92, 10.51], [3.39, 5.92, 10.76], [5.3, 1.97, 10.9], [1.04, 4.48, 11.66], [1.05, 7.35, 11.66], [3.73, 3.41, 12.27], [3.73, 0.53, 12.27], [2.61, 5.92, 13.01], [0.7, 1.97, 13.04], [0.0, 0.0, 13.37], [0.0, 3.94, 13.37], [4.71, 5.92, 13.7], [2.81, 1.97, 13.73], [1.68, 4.48, 14.47], [1.68, 7.36, 14.47], [4.39, 3.41, 15.12], [4.39, 0.53, 15.12], [0.1, 5.92, 15.86], [2.01, 1.97, 15.9], [2.71, 0.0, 16.23], [2.71, 3.94, 16.23], [3.41, 5.92, 16.55], [5.31, 1.97, 16.59], [1.03, 4.48, 17.33], [1.03, 7.36, 17.33], [3.73, 3.41, 17.98], [3.73, 0.53, 17.98], [2.61, 5.92, 18.72], [0.7, 1.97, 18.76], [0.0, 0.0, 19.08], [0.0, 3.94, 19.08], [4.71, 5.92, 19.41], [2.81, 1.97, 19.45], [1.68, 4.48, 20.19], [1.68, 7.36, 20.19], [4.38, 3.45, 20.8], [4.38, 0.55, 20.82], [0.11, 5.86, 21.58], [2.05, 1.97, 21.67], [2.72, 7.84, 21.89], [2.73, 3.97, 21.97], [3.43, 5.9, 22.3], [5.32, 2.04, 22.26], [1.05, 4.46, 23.06], [1.03, 7.31, 23.04], [3.91, 3.35, 23.59], [3.67, 0.38, 23.67], [2.57, 6.0, 24.5], [0.58, 1.91, 24.43], [5.36, 7.85, 24.69], [0.06, 3.91, 24.96], [4.71, 5.93, 25.24], [2.71, 1.94, 24.84], [2.1, 4.06, 25.49], [1.51, 7.57, 25.93], [2.76, 7.7, 39.2], [1.86, 2.44, 38.95], [0.95, 1.13, 36.86], [3.66, 1.12, 36.8], [2.76, 7.7, 34.5], [1.85, 2.44, 34.5], [0.95, 1.12, 32.19], [3.66, 1.12, 32.23], [2.8, 7.69, 29.87], [1.84, 2.44, 29.93], [0.96, 1.08, 27.57], [3.71, 1.14, 27.66], [4.56, 2.44, 39.2], [3.66, 5.07, 38.95], [2.76, 3.76, 36.86], [0.05, 3.75, 36.8], [4.56, 2.44, 34.5], [3.66, 5.07, 34.5], [2.75, 3.75, 32.19], [0.04, 3.76, 32.22], [4.53, 2.44, 29.87], [3.64, 5.08, 29.94], [2.63, 3.82, 27.48], [5.34, 3.68, 27.79], [0.95, 5.07, 39.2], [0.05, 7.69, 38.95], [4.56, 6.38, 36.86], [1.85, 6.38, 36.8], [0.95, 5.07, 34.5], [0.05, 7.7, 34.5], [4.56, 6.38, 32.2], [1.85, 6.39, 32.22], [0.94, 5.08, 29.88], [0.07, 7.69, 29.91], [4.61, 6.27, 27.39], [2.02, 6.43, 27.74]], "largest_force_eV_per_A": 0.026}, "run_times": ["structure search with the learned potential PET-MAD and D3 (106 atoms): 167 s on 16 vCPUs (AMD EPYC).", "r²SCAN+rVV10 potentials and edges of a bulk crystal in our DFT code (20 atoms): 13 s on 16 vCPUs (AMD EPYC).", "HSE06 band edges of a bulk crystal in our DFT code (20 atoms): 14 s on 60 vCPUs (AMD EPYC).", "r²SCAN+rVV10 relaxation of a slab in our DFT code, 3 runs (36 to 106 atoms): 46 to 364 s each on 16 vCPUs (AMD EPYC).", "r²SCAN+rVV10 single point of a slab in our DFT code, 3 runs (36 to 106 atoms): 44 to 454 s each on 16 vCPUs (AMD EPYC, Intel Xeon)."]}